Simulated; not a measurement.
{"material": "I4₁md NbAs(103) on P-3m1 AgBiS₂(0001)", "family": "metals on semiconductors and insulators", "design": {"substrate": "AgBiS2", "film": "NbAs", "fit": 1}, "method": "Our DFT code. r²SCAN+rVV10 with PAW at 480 eV and a dipole correction, on two stoichiometric slabs that meet at one interface, in vacuum. A metal's slab is about 12 Å thick, and another's about 18 to 22 Å, or less in the densest crystals. The learned potential PET-MAD, with D3, thins the strained film, relaxes each slab's far face, and searches the placings of a few stored endings. It moves a magnetic metal, and some other magnets, only as a whole, and those thin as a usual metal does. For up to three pairs of endings, DFT then relaxes up to 6 Å on each side of the interface, with the rest of the film rigid, and the same atoms of each slab alone. The values are those of the pair with the highest work of separation less the cost of its two cuts, which is the potential's less what the bare slabs gain in DFT. Band edges are the unstrained bulk crystals' in HSE06, plus spin–orbit shifts from r²SCAN in VASP where an element is as heavy as Cu (in a magnet, only with Se, Br, Te or I). They are lined up by the atoms' potentials in each slab's middle, and followed to the interface along any field there. Where a metal's carriers enter r²SCAN's own bands, they are read just behind the relaxed atoms. The crystals were relaxed once beforehand in VASP's r²SCAN+rVV10, and PET-MAD ranked their faces.", "check_against_measurements": {"summary": "The barriers were compared with published measurements on 249 pairs, whatever face was measured and with a pair's two barriers related by its measured gap, and were 0.45 eV off for electrons and 0.53 for holes (root mean square), with the largest misses on wide gaps. Their differences between two substrates under one metal beat predicting none, though for electrons only narrowly without the gaps of over 5 eV, but those between two metals on one substrate didn't: they were 0.44 eV off against 0.38, though 70% of those measured at 0.2 eV or more had the right sign. The works were compared with those of 62 pairs, mostly from liquid drops on ceramics or glass and then raised by 28% (the median by which the solid metals' calculated surface energies exceed their liquids' measured surface tensions), and were 0.76 J/m² too high on average, most of all on nitrides, SiC and diamond, and their differences were worse than predicting none (1.04 against 0.54 J/m²). The dipole is unchecked. Where two metals' barriers were calculated to differ by 0.65 eV or more, the measured difference was typically a third of that, so a ranking of metals is the calculation's, and may not hold in real contacts. The 25 electron barriers that were calculated at 0.6 eV or less, with 1.5 eV or more for holes, were 0.5 eV too low on average. About a fifth of the library was added after this comparison: most of its magnets, ordered alloys and semimetals, every crystal of over 24 atoms, and those with Pr, Nd or a noble gas. Eleven electron barriers with those metals, seven of them Cr's, were then 0.77 eV off, or 0.43 without Cr on BN, which was 2.2 eV too low. Three more were stopped unfinished.", "properties": {"electron barrier": {"bar": "missed, with an error in a change of substrate of 0.63 eV, against a bar of 0.40 and 1.31 for predicting no change", "least_change_taken_as_resolved": "0.65 eV"}, "hole barrier": {"bar": "missed, with an error in a change of substrate of 0.80 eV, against a bar of 0.40 and 1.71 for predicting no change", "least_change_taken_as_resolved": "0.8 eV"}}, "failed": {"a barrier's change between two metals on one substrate": "an error of 0.44 eV, against a bar of 0.40 and 0.38 for predicting no change", "work of separation": "an error in a change of 1.04 J/m², against a bar of 0.45 and 0.54 for predicting no change"}}, "known_limit": "Against measurements of liquid metals on crystals with a gap, this method's works of separation did worse than predicting no change. They are those of ideal, clean faces, and can be many times the measured ones, above all on diamond, SiC and nitrides.", "no_result": "The band edges of bulk AgBiS₂ couldn't be calculated, so no DFT was run on the interface. The electrons did not reach self-consistency.", "run_times": ["r²SCAN+rVV10 potentials and edges of a bulk crystal in our DFT code (12 atoms): 5 s on 16 vCPUs (AMD EPYC).", "HSE06 band edges of a bulk crystal in our DFT code (12 atoms): 21 s on 16 vCPUs (Intel Xeon).", "a step, with no result: 388 s on 16 vCPUs (AMD EPYC).", "structure search with the learned potential PET-MAD and D3 (204 atoms): 363 s on 16 vCPUs (Intel Xeon)."]}